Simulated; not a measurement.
{"subject": "Diffusion of Ta in place of Ni, with one Ni vacancy, along the Σ3 (111)[1-10] symmetric tilt boundary of NiAl (CsCl type)", "series": ["Vacancies, alone or with a guest, diffusing along the Σ3 (111)[1-10] symmetric tilt boundary of NiAl (CsCl type), in which the moving element changes", "Diffusion of Ta in place of Ni, with one Ni vacancy, along grain boundaries of NiAl (CsCl type), in which the boundary changes"], "method": "Plane-wave PAW r²SCAN, at a cutoff of 480 eV, with no spin–orbit coupling, zero-point energy, tunnelling or entropy. The periodic cell has 128 sites and one defect, 8.1 Å from its images. Its size is fixed, as are the atoms at its second boundary, 13.6 Å away. The perfect crystal's cell has 128 sites, and meshes that are about as dense. A learned potential proposed the defect's forms and the hops between them, some of several atoms at once, within about 4.5 Å of the boundary. An optimiser of ours then relaxed on r²SCAN's forces the forms that might be lowest, and the forms and saddles of the lowest routes, aiming at 0.03 eV/Å, on 6 k-points and with a Gaussian smearing of 0.25 eV. Those runs had no spin. It passed by those of the host's hops that the potential, corrected by the case's DFT results, put about 0.3 eV or more under their route's top. Hops in which atoms pass from site to site in a ring round the cell, or that take an antisite about half its width from the rest of the defect, were left out. Each relaxed hop was traced from end to end, in steps that move no atom by more than about 1 Å, so a short one may have no points but its ends and its top. No frequencies were calculated. Each energy is a single point on 35 k-points, with a search for lower electronic states, extrapolated from a smearing of 0.15 eV. There the program solves a few k-points and interpolates to the rest, and the search's trials take a coarser mesh. The other methods are such single points on r²SCAN's deciding structures, on 35 k-points, scaled to their own volume of NiAl: PBEsol (360 eV, lengths × 0.9993) and RPBE (360 eV, lengths × 1.0186). Lengths, charges and moments are r²SCAN's. A route is a chain of hops that carries Ta on without end, at least partly along the named direction, and its migration barrier is its highest point over that defect's lowest form. A guest and its vacancy or extra atom travel together, within about half the cell's width, so routes on which they part are left out. Of the host's atoms only Ni was sent from site to site, so forms and routes with antisites weren't sought, though any that turned up count. They could raise or lower the barrier. Each migration barrier counts from the lowest state in its own cell, so where the boundary binds the mover it can have a higher one than the crystal and still carry more.", "known_errors": "In random cases without a gap, a second search, twice as hard and on another potential, changed the easiest direction's value by 0.03 eV on average (2% of the mean value), and by over 0.1 eV in 4 of 32, and the other direction's by 0.02 eV on average (1% of the mean value), and by over 0.1 eV in 3 of 32. In tests, mostly of metals' grain boundaries, a new search in a cell of about twice the area changed the easiest direction's value by 0.15 eV on average (8% of the mean value), and by over 0.1 eV in 7 of 12, and the other direction's by 0.13 eV on average (6% of the mean value), and by over 0.1 eV in 3 of 11. One ordered boundary or interface at 0 K isn't a real one, which is more disordered and has many routes. ", "lab_check": "Too few measurements could be compared to pass or fail our migration barriers in conducting compounds. The mean error of r²SCAN was 1.56 eV for 3 loosely measured activation energies of guests in films of TiN (205% of their size, with all of ours too high). Such measurements disagree widely, and a film may have open gaps between its grains.", "clean_boundary": {"method": "r²SCAN", "crystal": "CsCl type", "sigma": 3, "disorientation_deg": 60.0, "energy_J_m2": 0.834, "excess_volume_A": 0.34, "roomiest_hole_radius_A": 1.94, "roomiest_hole_radius_in_the_bulk_A": 1.6, "repeat_in_coincidence_cells": 1, "found_by": "A search of 665 trials on interatomic potentials, ranked by the learned PET-MAD, varied the grains' slide, the boundary's number of atoms and its repeat, at the crystal's composition. r²SCAN relaxed the lowest candidates, and this is the lowest of those that ended soundly, or the simplest that ties with it."}, "doubts": ["At the boundary a lone Ni vacancy's lowest route passes through antisites in r²SCAN. Those weren't sought systematically beside the guest, so the guest's barrier may be too high, and its values don't compare with that vacancy's.", "Some of these results are doubtful; see the notes after them."], "in_the_perfect_crystal": [{"defect": "Ta in place of Ni, with one Ni vacancy", "searched": {"PET-MAD": {"starts": 20, "forms": 5, "paths": 10}, "r²SCAN": {"forms": 2, "paths": 2}}, "forms": [{"form": "A", "Ta": {"neighbours_A": {"Al": [2.61, 2.62, 2.62, 2.62, 2.62, 2.62, 2.63, 2.63], "Ni": [2.84, 2.84, 2.84, 2.84, 2.87, 2.88]}, "next_atom_beyond_those_A": 4.04, "Voronoi_volume_A3": 13.2, "from_the_nearest_Ni_site_A": 0.03, "Bader_charge_e": -1.41}, "emptiest_Ni_site_before_it_was_emptied": {"neighbours_A": {"Al": [2.48, 2.48, 2.48, 2.48, 2.48, 2.48, 2.48, 2.48], "Ni": [2.86, 2.86, 2.86, 2.86, 2.86, 2.86]}, "next_atom_beyond_those_A": 4.05, "Voronoi_volume_A3": 11.7}, "nearest_atom_to_that_site_now_A": 2.35, "Ta_to_that_A": 4.02, "over_the_lowest_form_eV": {"r²SCAN": 0.0}}, {"form": "B", "Ta": {"neighbours_A": {"Al": [2.6, 2.6, 2.6, 2.6, 2.62, 2.62, 2.62, 2.62], "Ni": [2.79, 2.83, 2.83, 2.83, 2.84]}, "next_atom_beyond_those_A": 4.04, "Voronoi_volume_A3": 13.2, "from_the_nearest_Ni_site_A": 0.09, "Bader_charge_e": -1.95}, "emptiest_Ni_site_before_it_was_emptied": {"neighbours_A": {"Al": [2.48, 2.48, 2.48, 2.48, 2.48, 2.48, 2.48, 2.48], "Ni": [2.86, 2.86, 2.86, 2.86, 2.86, 2.86]}, "next_atom_beyond_those_A": 4.05, "Voronoi_volume_A3": 11.7}, "nearest_atom_to_that_site_now_A": 2.42, "Ta_to_that_A": 2.95, "over_the_lowest_form_eV": {"r²SCAN": 0.5}}], "main_hops": [{"hop": 1, "between_forms": ["B", "B"], "atoms_that_move_A": [["Ta", 3.04]], "Ta_at_the_top": {"neighbours_A": {"Al": [2.48, 2.48, 2.48, 2.48]}, "next_atom_beyond_those_A": 3.17, "Voronoi_volume_A3": 16.9}, "top_over_its_two_ends_eV": {"r²SCAN": [1.29, 1.29]}, "top_over_the_lowest_form_eV": {"r²SCAN": 1.79}}, {"hop": 2, "between_forms": ["A", "B"], "atoms_that_move_A": [["Ni", 2.98]], "Ni_at_the_top": {"neighbours_A": {"Al": [2.19, 2.22, 2.32, 2.36]}, "next_atom_beyond_those_A": 2.84, "Voronoi_volume_A3": 15.4}, "top_over_its_two_ends_eV": {"r²SCAN": [2.76, 2.27]}, "top_over_the_lowest_form_eV": {"r²SCAN": 2.76}}], "lowest_route_in_any_direction": {"hops_in_a_repeat": 5, "repeat_A": 2.86, "highest_hop": 2, "migration_barrier_eV": {"r²SCAN": 2.76, "PBEsol": 2.62, "RPBE": 2.37}}}], "at_the_boundary": [{"defect": "Ta in place of Ni, with one Ni vacancy", "searched": {"PET-MAD": {"starts": 52, "forms": 41, "paths": 107}, "r²SCAN": {"forms": 8, "paths": 5, "further_tops_looked_at": 3}}, "forms": [{"form": "A", "Ta": {"height_A": 1.34, "neighbours_A": {"Ni": [2.53, 2.53, 2.57, 2.57, 2.82, 2.86], "Al": [2.81, 2.81, 2.84, 2.95, 2.99, 3.03]}, "next_atom_beyond_those_A": 3.32, "Voronoi_volume_A3": 14.9, "from_the_nearest_Ni_site_A": 2.11, "Bader_charge_e": 0.96}, "antisites": ["Al on Ni, 4.9 Å from the empty site", "Ta on Al, 2.4 Å from the empty site"], "element_of_the_empty_site": "Ni", "emptiest_Ni_site_before_it_was_emptied": {"height_A": 2.58, "neighbours_A": {"Al": [2.48, 2.48, 2.48, 2.52, 2.52, 2.52, 2.53, 2.58], "Ni": [2.72, 2.72, 2.72, 2.9, 2.9, 2.9]}, "next_atom_beyond_those_A": 4.05, "Voronoi_volume_A3": 11.9}, "nearest_atom_to_that_site_now_A": 0.17, "Ta_to_that_A": 2.86, "host_atoms_well_off_their_sites": 1, "over_the_lowest_form_eV": {"r²SCAN": 0.0}}, {"form": "B", "Ta": {"height_A": 1.6, "neighbours_A": {"Ni": [2.36, 2.42, 2.47, 2.59, 2.64], "Al": [2.65, 2.89, 2.94, 2.95, 2.99, 2.99]}, "next_atom_beyond_those_A": 3.16, "Voronoi_volume_A3": 14.9, "from_the_nearest_Ni_site_A": 2.32, "Bader_charge_e": 0.85}, "antisites": ["Al on Ni, 4.0 Å from the empty site", "Ta on Al, 2.5 Å from the empty site"], "element_of_the_empty_site": "Ni", "emptiest_Ni_site_before_it_was_emptied": {"height_A": 2.58, "neighbours_A": {"Al": [2.48, 2.48, 2.48, 2.52, 2.52, 2.52, 2.53, 2.58], "Ni": [2.72, 2.72, 2.72, 2.9, 2.9, 2.9]}, "next_atom_beyond_those_A": 4.05, "Voronoi_volume_A3": 11.9}, "nearest_atom_to_that_site_now_A": 0.08, "Ta_to_that_A": 2.59, "host_atoms_well_off_their_sites": 1, "over_the_lowest_form_eV": {"r²SCAN": 0.94}}, {"form": "C", "Ta": {"height_A": 0.02, "neighbours_A": {"Al": [2.45, 2.45, 2.64, 2.66, 2.67], "Ni": [2.56, 2.57, 2.57, 2.57, 2.57, 2.65]}, "next_atom_beyond_those_A": 3.44, "Voronoi_volume_A3": 12.5, "from_the_nearest_Ni_site_A": 2.58}, "emptiest_Ni_site_before_it_was_emptied": {"height_A": 2.58, "neighbours_A": {"Al": [2.48, 2.48, 2.48, 2.52, 2.52, 2.52, 2.53, 2.58], "Ni": [2.72, 2.72, 2.72, 2.9, 2.9, 2.9]}, "next_atom_beyond_those_A": 4.05, "Voronoi_volume_A3": 11.9}, "nearest_atom_to_that_site_now_A": 2.27, "Ta_to_that_A": 3.51, "over_the_lowest_form_eV": {"r²SCAN": 2.66}}], "main_hops": [{"hop": 1, "between_forms": ["B", "C"], "atoms_that_move_A": [["Al", 2.34], ["Ta", 1.63]], "Ta_at_the_top": {"height_A": 0.13, "neighbours_A": {"Al": [2.47, 2.5, 2.62, 2.65, 2.71], "Ni": [2.5, 2.6, 2.62, 2.63, 2.63, 2.64, 3.13]}, "next_atom_beyond_those_A": 3.62, "Voronoi_volume_A3": 12.8, "Bader_charge_e": -0.37}, "top_over_its_two_ends_eV": {"r²SCAN": [1.81, 0.1]}, "top_over_the_lowest_form_eV": {"r²SCAN": 2.76}}, {"hop": 2, "between_forms": ["one that isn't listed", "one that isn't listed"], "atoms_that_move_A": [["Ni", 2.83]], "Ni_at_the_top": {"height_A": 1.65, "neighbours_A": {"Al": [2.25, 2.3, 2.38, 2.41], "Ta": [2.57], "Ni": [2.71]}, "next_atom_beyond_those_A": 3.07, "Voronoi_volume_A3": 15.1}, "top_over_the_lowest_form_eV": {"r²SCAN": 2.77}}], "lowest_route_along_[1-10]": {"hops_in_a_repeat": 10, "repeat_A": {"[1-10]": 2.03, "[11-2]": 3.51}, "highest_hop": 2, "migration_barrier_eV": {"r²SCAN": 2.77, "PBEsol": 2.65, "RPBE": 2.29}}, "lowest_route_along_[11-2]": {"hops_in_a_repeat": 10, "repeat_A": {"[1-10]": 2.03, "[11-2]": 3.51}, "highest_hop": 2, "migration_barrier_eV": {"r²SCAN": 2.77, "PBEsol": 2.65, "RPBE": 2.29}}}], "result": {"in the perfect crystal": {"migration_barrier_eV": {"r²SCAN": 2.76, "PBEsol": 2.62, "RPBE": 2.37}}, "along [1-10]": {"migration_barrier_eV": {"r²SCAN": 2.77, "PBEsol": 2.65, "RPBE": 2.29}}, "along [11-2]": {"migration_barrier_eV": {"r²SCAN": 2.77, "PBEsol": 2.65, "RPBE": 2.29}}, "segregation_energy_eV_negative_if_bound": {"r²SCAN": -1.68, "PBEsol": -1.5, "RPBE": -1.33}, "easiest_top_over_the_lowest_state_in_the_perfect_crystal_eV": {"r²SCAN": 1.09, "PBEsol": 1.15, "RPBE": 0.95}, "easiest_direction_less_the_perfect_crystal_eV": {"r²SCAN": 0.01, "PBEsol": 0.02, "RPBE": -0.08}, "agreement": "In RPBE the migration barrier is lower along the boundary. In r²SCAN and PBEsol the difference is within 0.05 eV of zero. They span 0.10 eV, or 125% of the largest.", "with_the_segregation_energy_counted": {"about": "That difference plus the segregation energy is the change in the activation energy of the flux that this defect carries, while it's dilute and in equilibrium with the perfect crystal. A strongly bound one soon fills its sites, and then gains less. Another defect may carry more.", "easiest_direction_less_the_perfect_crystal_eV": {"r²SCAN": -1.67, "PBEsol": -1.48, "RPBE": -1.41}, "agreement": "The methods agree on the sign. In r²SCAN, PBEsol and RPBE that flux has a lower activation energy along the boundary. They span 0.26 eV, or 16% of the largest."}, "log10_rates": {"about": "The common logarithm of (kT/h) exp(−E/kT), per second, with that migration barrier as E. The prefactor is assumed, and entropies and correlation are left out, so it may be off by a few powers of ten. It's for a defect that is already there.", "at_100_C": {"easiest direction": {"r²SCAN": -24.5, "PBEsol": -22.9, "RPBE": -18.0, "spread": 6.5}, "perfect crystal": {"r²SCAN": -24.4, "PBEsol": -22.5, "RPBE": -19.1, "spread": 5.3}}, "at_400_C": {"easiest direction": {"r²SCAN": -7.6, "PBEsol": -6.7, "RPBE": -4.0, "spread": 3.6}, "perfect crystal": {"r²SCAN": -7.5, "PBEsol": -6.5, "RPBE": -4.6, "spread": 2.9}}}}, "structures": {"of": "Ta in place of Ni, with one Ni vacancy, at the boundary, relaxed in r²SCAN", "cell_A": [[8.0999, 0.0, 0.0], [4.05, 7.0148, 0.0], [0.0, 0.0, 27.1272]], "boundary_at_z_A": 13.56, "symbols": "Al Al Al Al Al Al Al Al Al Al Al Al Ni Ni Ni Ni Ni Ni Ni Ni Al Al Al Al Al Al Al Al Al Al Al Al Al Al Al Al Al Al Al Al Al Al Al Al Al Al Al Al Al Al Al Al Al Al Al Al Al Al Al Al Al Al Al Al Al Al Al Al Al Al Al Al Ni Ni Ni Ni Ni Ni Ni Ni Ni Ni Ni Ni Ni Ni Ni Ni Ni Ni Ni Ni Ni Ni Ni Ni Ni Ni Ni Ni Ni Ni Ni Ni Ni Ni Ni Ni Ni Ni Ni Ni Ni Ni Ni Ni Ni Ni Ni Ni Ni Ni Ni Ni Ni Ni Ta", "lowest_form_A": [[1.01, 0.58, 0.0], [3.04, 1.75, 1.76], [3.04, 1.75, 25.37], [3.04, 4.09, 0.0], [5.06, 5.26, 1.76], [5.06, 5.26, 25.37], [5.06, 0.58, 0.0], [7.09, 1.75, 1.76], [7.09, 1.75, 25.37], [7.09, 4.09, 0.0], [9.11, 5.26, 1.76], [9.11, 5.26, 25.37], [5.06, 2.92, 1.18], [5.06, 2.92, 25.95], [7.09, 6.43, 1.18], [7.09, 6.43, 25.95], [9.11, 2.92, 1.18], [9.11, 2.92, 25.95], [11.14, 6.43, 1.18], [11.14, 6.43, 25.95], [5.06, 2.93, 3.53], [1.02, 0.59, 5.12], [3.04, 1.76, 6.83], [5.06, 2.93, 8.44], [0.98, 0.61, 10.12], [2.65, 1.58, 12.13], [5.05, 2.94, 13.71], [3.0, 1.72, 15.26], [1.03, 0.58, 16.94], [5.08, 2.92, 18.66], [3.04, 1.75, 20.32], [1.02, 0.59, 22.0], [5.07, 2.92, 23.59], [7.09, 6.43, 3.53], [3.04, 4.1, 5.11], [5.06, 5.26, 6.83], [7.05, 6.46, 8.47], [2.97, 4.14, 9.98], [5.03, 5.7, 12.13], [7.28, 6.33, 13.61], [5.08, 5.32, 15.26], [3.04, 4.1, 17.1], [7.08, 6.44, 18.65], [5.07, 5.26, 20.32], [3.05, 4.09, 22.01], [7.09, 6.43, 23.6], [9.11, 2.92, 3.53], [5.06, 0.59, 5.12], [7.08, 1.76, 6.82], [9.12, 2.9, 8.46], [5.08, 0.54, 10.01], [5.02, 2.96, 11.14], [9.17, 3.2, 13.64], [7.18, 1.71, 15.25], [5.06, 0.57, 17.08], [9.12, 2.9, 18.67], [7.1, 1.75, 20.32], [5.07, 0.59, 22.0], [9.12, 2.92, 23.6], [11.14, 6.43, 3.53], [7.08, 4.1, 5.12], [9.11, 5.27, 6.73], [11.17, 6.44, 8.46], [7.14, 4.11, 10.01], [9.09, 5.28, 11.7], [10.94, 6.26, 13.64], [9.12, 5.27, 15.47], [7.1, 4.11, 17.08], [11.16, 6.44, 18.67], [9.12, 5.26, 20.38], [7.09, 4.09, 22.0], [11.14, 6.43, 23.6], [1.01, 0.58, 2.59], [3.04, 1.76, 4.3], [5.06, 2.93, 6.0], [1.01, 0.59, 7.6], [3.04, 1.75, 9.46], [1.0, 0.6, 14.12], [5.07, 2.92, 16.16], [3.03, 1.75, 17.8], [1.02, 0.58, 19.51], [5.07, 2.92, 21.12], [3.04, 1.75, 22.83], [1.01, 0.58, 24.54], [3.04, 4.09, 2.58], [5.06, 5.27, 4.3], [7.07, 6.44, 6.01], [3.02, 4.11, 7.56], [5.07, 5.27, 9.46], [7.08, 6.44, 10.96], [3.09, 4.07, 12.33], [3.05, 4.09, 14.78], [7.07, 6.45, 16.09], [5.07, 5.28, 17.8], [3.04, 4.1, 19.54], [7.09, 6.44, 21.14], [5.07, 5.27, 22.83], [3.04, 4.09, 24.54], [5.06, 0.58, 2.58], [7.09, 1.76, 4.31], [9.11, 2.91, 5.98], [5.07, 0.57, 7.58], [7.11, 1.75, 9.37], [9.1, 2.97, 10.99], [4.97, 0.64, 12.33], [5.12, 0.6, 14.74], [9.14, 2.92, 16.18], [7.12, 1.74, 17.77], [5.06, 0.57, 19.53], [9.12, 2.92, 21.15], [7.1, 1.75, 22.83], [5.06, 0.58, 24.54], [7.09, 4.09, 2.58], [9.11, 5.26, 4.27], [11.15, 6.45, 5.98], [7.11, 4.11, 7.58], [9.1, 5.27, 9.16], [11.1, 6.43, 10.98], [7.0, 4.15, 12.33], [7.11, 4.05, 14.74], [11.16, 6.42, 16.18], [9.13, 5.26, 17.97], [7.1, 4.1, 19.53], [11.15, 6.43, 21.15], [9.12, 5.26, 22.84], [7.09, 4.09, 24.54], [-0.81, 1.64, 12.23]], "top_of_the_easiest_route_A": [[1.01, 0.58, 0.0], [3.04, 1.75, 1.76], [3.04, 1.75, 25.37], [3.04, 4.09, 0.0], [5.06, 5.26, 1.76], [5.06, 5.26, 25.37], [5.06, 0.58, 0.0], [7.09, 1.75, 1.76], [7.09, 1.75, 25.37], [7.09, 4.09, 0.0], [9.11, 5.26, 1.76], [9.11, 5.26, 25.37], [5.06, 2.92, 1.18], [5.06, 2.92, 25.95], [7.09, 6.43, 1.18], [7.09, 6.43, 25.95], [9.11, 2.92, 1.18], [9.11, 2.92, 25.95], [11.14, 6.43, 1.18], [11.14, 6.43, 25.95], [5.04, 2.92, 3.52], [0.98, 0.58, 5.11], [2.97, 1.75, 6.77], [4.98, 2.93, 8.39], [0.94, 0.53, 10.07], [2.96, 1.66, 11.82], [5.32, 2.69, 13.76], [3.14, 1.79, 15.35], [1.11, 0.6, 17.13], [5.14, 2.92, 18.72], [3.1, 1.76, 20.37], [1.06, 0.58, 22.04], [5.09, 2.92, 23.62], [7.06, 6.44, 3.52], [3.0, 4.09, 5.07], [5.01, 5.27, 6.77], [6.98, 6.44, 8.47], [2.8, 4.13, 9.87], [5.34, 5.28, 12.95], [7.4, 6.52, 13.7], [5.17, 5.26, 15.58], [3.14, 4.08, 17.03], [7.17, 6.43, 18.72], [5.13, 5.26, 20.4], [3.08, 4.09, 22.03], [7.12, 6.43, 23.61], [9.09, 2.92, 3.51], [5.02, 0.59, 5.1], [7.03, 1.75, 6.73], [9.05, 2.91, 8.39], [4.98, 0.57, 10.03], [7.1, 1.57, 11.66], [9.09, 2.86, 13.59], [7.24, 1.76, 15.48], [5.17, 0.59, 17.18], [9.2, 2.92, 18.69], [7.16, 1.76, 20.4], [5.11, 0.58, 22.05], [9.14, 2.92, 23.61], [11.12, 6.44, 3.51], [7.04, 4.1, 5.08], [9.05, 5.27, 6.69], [11.07, 6.45, 8.43], [7.17, 4.12, 9.96], [9.09, 5.27, 11.72], [11.12, 6.62, 13.7], [9.27, 5.22, 15.35], [7.2, 4.08, 17.12], [11.22, 6.43, 18.73], [9.18, 5.26, 20.37], [7.14, 4.1, 22.03], [11.16, 6.43, 23.62], [1.0, 0.58, 2.57], [3.0, 1.75, 4.28], [5.01, 2.94, 5.98], [0.93, 0.57, 7.64], [2.96, 1.79, 9.29], [0.98, 0.58, 12.42], [1.17, 0.5, 14.76], [5.17, 2.9, 16.21], [3.13, 1.77, 17.87], [1.08, 0.59, 19.57], [5.12, 2.92, 21.18], [3.07, 1.76, 22.85], [1.02, 0.59, 24.55], [3.03, 4.09, 2.57], [5.03, 5.27, 4.27], [7.03, 6.43, 5.98], [2.95, 4.13, 7.48], [4.97, 5.23, 9.3], [6.94, 6.31, 11.1], [3.29, 4.15, 14.47], [7.24, 6.45, 16.23], [5.14, 5.26, 17.96], [3.1, 4.09, 19.55], [7.16, 6.44, 21.17], [5.1, 5.26, 22.86], [3.04, 4.09, 24.55], [5.05, 0.58, 2.58], [7.06, 1.75, 4.27], [9.06, 2.92, 5.93], [4.99, 0.58, 7.57], [7.0, 1.79, 9.17], [9.11, 2.86, 11.0], [5.04, 0.61, 12.38], [5.19, 0.57, 14.87], [9.26, 2.94, 16.12], [7.17, 1.76, 17.97], [5.14, 0.58, 19.6], [9.18, 2.92, 21.16], [7.13, 1.76, 22.86], [5.07, 0.58, 24.56], [7.08, 4.1, 2.58], [9.08, 5.27, 4.24], [11.09, 6.43, 5.94], [7.05, 4.1, 7.54], [9.01, 5.32, 9.08], [11.45, 5.04, 11.91], [7.19, 3.91, 12.35], [7.16, 4.16, 14.74], [11.22, 6.43, 16.23], [9.22, 5.25, 17.87], [7.17, 4.08, 19.56], [11.19, 6.43, 21.18], [9.15, 5.26, 22.85], [7.1, 4.09, 24.55], [4.99, 3.21, 11.12]]}, "notes_on_the_results": {"doubts": ["For Ta in place of Ni, with one Ni vacancy, at the boundary: its lowest form has an atom on another element's site, and might come apart. Such forms weren't sought systematically, so other cells may have one that was missed. In r²SCAN, at the relaxations' settings, it lies 0.89 eV under the lowest relaxed form with none, from which its barriers would be that much lower. The relaxed hops of its routes don't pass that form, so its barriers assume equilibrium between the forms, and leaving it may take more.", "For Ta in place of Ni, with one Ni vacancy, at the boundary: its route along [1-10] passes a form with an atom on another element's site, and such routes weren't sought systematically.", "For Ta in place of Ni, with one Ni vacancy, at the boundary: its route along [11-2] passes a form with an atom on another element's site, and such routes weren't sought systematically."]}, "run_times": ["search for forms and paths on the learned potential PET-MAD, 2 runs (127 atoms): 30 to 1,690 s each on 16 vCPUs (AMD EPYC, AMD EPYC 9755).", "force constants on the learned potential PET-MAD, from which DFT's optimiser starts, 5 runs (127 atoms): 39 to 144 s each on 8 vCPUs (AMD EPYC, AMD EPYC 9755, Intel Xeon).", "r²SCAN relaxations of forms, paths and saddles in the DFT code, 8 runs (127 atoms): 11 to 56 s each on one H100.", "search for forms and paths on the learned potential PET-MAD, 12 runs (127 atoms): 1 to 774 s each on 8 vCPUs (AMD EPYC, AMD EPYC 9755, Intel Xeon).", "r²SCAN single point, with a search for lower electronic states, in the DFT code, 9 runs (127 atoms): 37 to 48 s each on one H100.", "PBEsol stresses of the perfect crystal, for its lattice, in the DFT code (2 atoms): 5 s on 16 vCPUs (AMD EPYC).", "PBEsol single point, with a search for lower electronic states, in the DFT code, 5 runs (127 atoms): 18 to 29 s each on one H100.", "RPBE stresses of the perfect crystal, for its lattice, in the DFT code (2 atoms): 7 s on 16 vCPUs (AMD EPYC).", "RPBE single point, with a search for lower electronic states, in the DFT code, 6 runs (127 to 128 atoms): 18 to 27 s each on one H100.", "r²SCAN single point, with a search for lower electronic states, in the DFT code, 2 runs (128 atoms): 32 to 71 s each on one H200.", "PBEsol single point, with a search for lower electronic states, in the DFT code, 2 runs (128 atoms): 18 to 24 s each on one H200.", "RPBE single point, with a search for lower electronic states, in the DFT code (128 atoms): 21 s on one H200.", "r²SCAN relaxations of forms, paths and saddles in the DFT code, 4 runs (127 atoms): 303 to 896 s each on 8 vCPUs (AMD EPYC 9755, Intel Xeon)."]}